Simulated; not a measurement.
{"series": "Wet etching by NH₂O⁻, with 3 further water molecules: Si(SiH₃)–SiH₃, with H or OH on the centre", "what_changes": "the number of OH groups on the centre", "about": "These values are gathered from the members' own records, and the series may have further members that aren't given here. A pair of members is compared in the methods that have both. The methods disagree on it if two put it in opposite orders, each by more than any stated margin, and it's otherwise too close to tell if one is within that margin. Signs are counted likewise. A percentage is null where the mean size is within the margin. Agreement between methods doesn't show that they're right.", "quantities": [{"quantity": "the free-energy barrier at 25 °C, in kJ/mol, as the largest rise from the separate reactants, their complex or an intermediate", "methods_and_checks": ["Each cluster is a free molecule, whose name gives the bond that breaks after a dash, or as atoms 1 and 2 of its SMILES, and one step's rate isn't a film's etch rate. The functionals' values are def2-TZVPD single points by PySCF 2.15.1, in SMD water unless another continuum is named, on B3LYP-D4's structures, which a learned potential proposed, and with B3LYP-D4's vibrations. Any CCSD(T) is Psi4 1.11's DLPNO, with MP2's correction to the basis limit and ωB97M-V's solvation. The separate reactants are the cluster alone, and the etchant with its waters, each at 1 mol/L but for water, which is pure. Every method's barrier is along the path whose top is the lowest found by ωB97M-V, though it may start from a minimum beside that path, and every method's highest free energy is on that same path, which needn't be the lowest by the other methods. These calculations missed their check against measurements. ωB97M-V's barriers are 13 kJ/mol (17%) off on average for molecules in water, and order 49 of 53 clearly different pairs rightly, but its differences are about as far off as the measured ones are large. Against films' etch rates it's 27 kJ/mol (30%) off for Si, Ge and their compounds, and 44 (54%) too low for metals' oxides. It orders only 24 of 35 clear pairs of films rightly, and wrongly makes nitride faster than silica in dilute HF, and Ge slower than Si in H₂O₂."], "members": [{"member": "SiH₂(SiH₃)–SiH₃", "note": "Associative.", "ωB97M-V": 70.7, "PBE0-D3(BJ)": 79.6, "r²SCAN-D4": 71.3, "LC-ωPBE-D3(BJ)": 89.4, "CCSD(T)": 82.2, "ωB97M-V in C-PCM": 65.6}, {"member": "SiH(SiH₃)(OH)–SiH₃", "note": "Associative.", "ωB97M-V": 28.0, "PBE0-D3(BJ)": 42.0, "r²SCAN-D4": 44.8, "LC-ωPBE-D3(BJ)": 47.2, "CCSD(T)": 38.7, "ωB97M-V in C-PCM": 33.4}, {"member": "Si(SiH₃)(OH)₂–SiH₃", "note": "Associative.", "ωB97M-V": 32.2, "PBE0-D3(BJ)": 39.4, "r²SCAN-D4": 36.0, "LC-ωPBE-D3(BJ)": 39.2, "CCSD(T)": 37.1, "ωB97M-V in C-PCM": 39.5}], "agreement": {"margin": 4.0, "all methods": {"on_each_member's_sign": {"agree": 3, "disagree": 0}, "on_each_pair's_order": {"agree": 2, "disagree": 1}}, "PBE0-D3(BJ) against ωB97M-V": {"on_each_member's_sign": {"agree": 3, "disagree": 0}, "on_each_pair's_order": {"agree": 2, "disagree": 0, "too_close_to_tell": 1}, "mean_difference": 10.0, "mean_absolute_difference_as_percent_of_the_mean_size": 23.0, "mean_absolute_difference_in_changes_between_members_as_percent_of_their_mean_size": 15.9}, "r²SCAN-D4 against ωB97M-V": {"on_each_member's_sign": {"agree": 3, "disagree": 0}, "on_each_pair's_order": {"agree": 2, "disagree": 1}, "mean_difference": 7.07, "mean_absolute_difference_as_percent_of_the_mean_size": 16.2, "mean_absolute_difference_in_changes_between_members_as_percent_of_their_mean_size": 37.9}, "LC-ωPBE-D3(BJ) against ωB97M-V": {"on_each_member's_sign": {"agree": 3, "disagree": 0}, "on_each_pair's_order": {"agree": 2, "disagree": 1}, "mean_difference": 15.0, "mean_absolute_difference_as_percent_of_the_mean_size": 34.3, "mean_absolute_difference_in_changes_between_members_as_percent_of_their_mean_size": 28.6}, "CCSD(T) against ωB97M-V": {"on_each_member's_sign": {"agree": 3, "disagree": 0}, "on_each_pair's_order": {"agree": 2, "disagree": 0, "too_close_to_tell": 1}, "mean_difference": 9.03, "mean_absolute_difference_as_percent_of_the_mean_size": 20.7, "mean_absolute_difference_in_changes_between_members_as_percent_of_their_mean_size": 15.5}, "ωB97M-V in C-PCM against ωB97M-V": {"on_each_member's_sign": {"agree": 3, "disagree": 0}, "on_each_pair's_order": {"agree": 3, "disagree": 0}, "mean_difference": 2.53, "mean_absolute_difference_as_percent_of_the_mean_size": 13.6, "mean_absolute_difference_in_changes_between_members_as_percent_of_their_mean_size": 29.0}}}, {"quantity": "the path's highest free energy above the separate reactants at 25 °C, in kJ/mol", "methods_and_checks": ["Each cluster is a free molecule, whose name gives the bond that breaks after a dash, or as atoms 1 and 2 of its SMILES, and one step's rate isn't a film's etch rate. The functionals' values are def2-TZVPD single points by PySCF 2.15.1, in SMD water unless another continuum is named, on B3LYP-D4's structures, which a learned potential proposed, and with B3LYP-D4's vibrations. Any CCSD(T) is Psi4 1.11's DLPNO, with MP2's correction to the basis limit and ωB97M-V's solvation. The separate reactants are the cluster alone, and the etchant with its waters, each at 1 mol/L but for water, which is pure. Every method's barrier is along the path whose top is the lowest found by ωB97M-V, though it may start from a minimum beside that path, and every method's highest free energy is on that same path, which needn't be the lowest by the other methods. These calculations missed their check against measurements. ωB97M-V's barriers are 13 kJ/mol (17%) off on average for molecules in water, and order 49 of 53 clearly different pairs rightly, but its differences are about as far off as the measured ones are large. Against films' etch rates it's 27 kJ/mol (30%) off for Si, Ge and their compounds, and 44 (54%) too low for metals' oxides. It orders only 24 of 35 clear pairs of films rightly, and wrongly makes nitride faster than silica in dilute HF, and Ge slower than Si in H₂O₂."], "members": [{"member": "SiH₂(SiH₃)–SiH₃", "ωB97M-V": 70.7, "PBE0-D3(BJ)": 79.6, "r²SCAN-D4": 71.3, "LC-ωPBE-D3(BJ)": 89.4, "CCSD(T)": 82.2, "ωB97M-V in C-PCM": 65.6}, {"member": "SiH(SiH₃)(OH)–SiH₃", "ωB97M-V": 18.1, "PBE0-D3(BJ)": 29.2, "r²SCAN-D4": 29.7, "LC-ωPBE-D3(BJ)": 41.6, "CCSD(T)": 28.6, "ωB97M-V in C-PCM": 16.7}, {"member": "Si(SiH₃)(OH)₂–SiH₃", "ωB97M-V": 13.0, "PBE0-D3(BJ)": 16.0, "r²SCAN-D4": 10.4, "LC-ωPBE-D3(BJ)": 23.3, "CCSD(T)": 19.1, "ωB97M-V in C-PCM": 14.0}], "agreement": {"margin": 4.0, "all methods": {"on_each_member's_sign": {"agree": 3, "disagree": 0}, "on_each_pair's_order": {"agree": 2, "disagree": 0, "too_close_to_tell": 1}}, "PBE0-D3(BJ) against ωB97M-V": {"on_each_member's_sign": {"agree": 3, "disagree": 0}, "on_each_pair's_order": {"agree": 3, "disagree": 0}, "mean_difference": 7.67, "mean_absolute_difference_as_percent_of_the_mean_size": 22.6, "mean_absolute_difference_in_changes_between_members_as_percent_of_their_mean_size": 14.0}, "r²SCAN-D4 against ωB97M-V": {"on_each_member's_sign": {"agree": 3, "disagree": 0}, "on_each_pair's_order": {"agree": 3, "disagree": 0}, "mean_difference": 3.2, "mean_absolute_difference_as_percent_of_the_mean_size": 14.5, "mean_absolute_difference_in_changes_between_members_as_percent_of_their_mean_size": 24.6}, "LC-ωPBE-D3(BJ) against ωB97M-V": {"on_each_member's_sign": {"agree": 3, "disagree": 0}, "on_each_pair's_order": {"agree": 3, "disagree": 0}, "mean_difference": 17.5, "mean_absolute_difference_as_percent_of_the_mean_size": 51.6, "mean_absolute_difference_in_changes_between_members_as_percent_of_their_mean_size": 22.9}, "CCSD(T) against ωB97M-V": {"on_each_member's_sign": {"agree": 3, "disagree": 0}, "on_each_pair's_order": {"agree": 3, "disagree": 0}, "mean_difference": 9.37, "mean_absolute_difference_as_percent_of_the_mean_size": 27.6, "mean_absolute_difference_in_changes_between_members_as_percent_of_their_mean_size": 9.4}, "ωB97M-V in C-PCM against ωB97M-V": {"on_each_member's_sign": {"agree": 3, "disagree": 0}, "on_each_pair's_order": {"agree": 2, "disagree": 0, "too_close_to_tell": 1}, "mean_difference": -1.83, "mean_absolute_difference_as_percent_of_the_mean_size": 7.4, "mean_absolute_difference_in_changes_between_members_as_percent_of_their_mean_size": 10.6}}}]}